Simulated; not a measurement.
{"material": "P6₃/mmc Ta₂GaC(0001) on Fm-3m MgS(100)", "family": "metals on semiconductors and insulators", "design": {"substrate": "MgS", "film": "Ta2GaC", "fit": 1}, "method": "One abrupt interface between two stoichiometric slabs in vacuum, at 0 K, with the film strained to the substrate. Indices are on the axes of each space group's standard setting. Each crystal was relaxed beforehand in r²SCAN+rVV10 in VASP. The learned potential PET-MAD ranked its faces and endings, and with D3 chose the arrangement, and but for magnetic metals and some other magnets set the film's thinning and inner displacements and each slab's far face, which DFT holds as they are. r²SCAN+rVV10 in our DFT code (PAW, 480 eV, dipole correction) relaxed up to 6 Å on each side of the interface, and the same atoms of each slab alone, for up to three pairs of endings. The values are those of the pair with the highest work of separation less the cost of its two cuts, which is the potential's less what the bare slabs gain in DFT. Band edges are those of the unstrained bulk crystals in HSE06, plus any spin–orbit shift from r²SCAN in VASP, lined up by the atoms' potentials in each slab's middle, and followed to the interface along any field there.", "check_against_measurements": {"summary": "The barriers were compared with published measurements on 249 pairs, whatever face was measured and with a pair's two barriers related by its measured gap, and were 0.45 eV off for electrons and 0.53 for holes (root mean square), with the largest misses on wide gaps. Their differences between two substrates under one metal beat predicting none, though for electrons only narrowly without the gaps of over 5 eV, but those between two metals on one substrate didn't: they were 0.44 eV off against 0.38, though 70% of those measured at 0.2 eV or more had the right sign. The works were compared with those of 62 pairs, mostly from liquid drops on ceramics or glass and then raised by 28% (the median by which the solid metals' calculated surface energies exceed their liquids' measured surface tensions), and were 0.76 J/m² too high on average, most of all on nitrides, SiC and diamond, and their differences were worse than predicting none (1.04 against 0.54 J/m²). The dipole is unchecked. Where two metals' barriers were calculated to differ by 0.65 eV or more, the measured difference was typically a third of that, so a ranking of metals is the calculation's, and may not hold in real contacts. The 25 electron barriers that were calculated at 0.6 eV or less, with 1.5 eV or more for holes, were 0.5 eV too low on average. About a fifth of the library was added after this comparison: most of its magnets, ordered alloys and semimetals, every crystal of over 24 atoms, and those with Pr, Nd or a noble gas. Eleven electron barriers with those metals, seven of them Cr's, were then 0.77 eV off, or 0.43 without Cr on BN, which was 2.2 eV too low. Three more were stopped unfinished.", "properties": {"electron barrier": {"bar": "missed, with an error in a change of substrate of 0.63 eV, against a bar of 0.40 and 1.31 for predicting no change", "least_change_taken_as_resolved": "0.65 eV"}, "hole barrier": {"bar": "missed, with an error in a change of substrate of 0.80 eV, against a bar of 0.40 and 1.71 for predicting no change", "least_change_taken_as_resolved": "0.8 eV"}}, "failed": {"a barrier's change between two metals on one substrate": "an error of 0.44 eV, against a bar of 0.40 and 0.38 for predicting no change", "work of separation": "an error in a change of 1.04 J/m², against a bar of 0.45 and 0.54 for predicting no change"}}, "known_limit": "Against measurements of liquid metals on crystals with a gap, this method's works of separation did worse than predicting no change. They are those of ideal, clean faces, and can be many times the measured ones, above all on diamond, SiC and nitrides. Our DFT code often warns that a k-mesh, which is shifted off Γ, lacks the crystal's symmetry. For 107 bulk crystals with that warning, the HSE06 gaps were within 0.1 eV of VASP's. Its effect on the slabs is untested.", "warnings": ["Nothing tests how far the two crystals would react in time, or whether this interface could be grown. Other faces, endings or oxygen contents can give very different values."], "substrate": {"formula": "MgS", "space_group": "Fm-3m", "lattice_lengths_A": [5.18, 5.18, 5.18], "face": "(100)", "cells_in_the_ending": 1, "outer_planes_before_relaxing": "MgS, MgS at 2.6 Å", "on_the_relaxed_bare_face": "each element's outermost atom lies at a depth of 0.0 Å for S and 0.2 Å for Mg", "hse06_gap_eV": 3.83, "r2scan_rvv10_gap_without_spin_orbit_coupling_eV": 3.46, "spin_orbit_coupling_included": false, "bare_ionisation_energy_eV": 5.99, "bare_electron_affinity_eV": 2.16}, "film": {"formula": "Ta2GaC", "space_group": "P6_3/mmc", "lattice_lengths_A": [3.097, 3.097, 13.534], "face": "(0001)", "cells_in_the_ending": 1, "outer_planes_before_relaxing": "Ta, C at 1.2 Å, Ta at 2.5 Å", "on_the_relaxed_bare_face": "each element's outermost atom lies at a depth of 0.0 Å for Ta, 1.2 Å for C and 4.7 Å for Ga", "note": "The lattice lengths are the unstrained crystal's, and the bare levels the strained film's.", "bare_work_function_eV": 5.13}, "fit": "5 cells of Ta₂GaC(0001) on 3 of MgS(100), with [1-100] along [001], in 40.3 Å² and 82 atoms; the film is strained by +0.4% and −3.4% in the plane and +1.4% along its normal", "values": {"electron_barrier_eV": 0.59, "hole_barrier_eV": 3.24, "work_of_separation_J_per_m2": 1.61, "shortest_distance_across_A": 2.61, "interface_dipole_eV": 2.38}, "standard_errors": {}, "definitions": {"electron_barrier_eV": "The substrate's conduction edge less the Fermi level.", "hole_barrier_eV": "The Fermi level less the substrate's valence edge.", "work_of_separation_J_per_m2": "The energy to part the interface into two relaxed slabs, with the film still strained.", "shortest_distance_across_A": "The shortest distance between an atom of the substrate and one of the film.", "interface_dipole_eV": "How far joining raises the film's levels against the substrate's, from where a common vacuum level puts them."}, "search": ["the learned potential PET-MAD, with D3's dispersion, relaxed 32 placings of 2 pairs of endings, and has a work of separation of 1.97 J/m² for this one", "MgS ends, before relaxing and in one cell of its face, in MgS, MgS at 2.6 Å", "Ta₂GaC ends, before relaxing and in one cell of its face, in Ta, C at 1.2 Å, Ta at 2.5 Å"], "other_endings": ["in the same DFT with Ta₂GaC ending in Ga, Ta at 2.1 Å, which ranks 0.86 J/m² behind: electron barrier 1.10 eV, hole barrier 2.73 eV, dipole +1.29 eV and work of separation 0.85 J/m², with a bare work function of 4.56 eV for Ta₂GaC and Ga–S nearest across (its joined cell's furthest atom, of S, moved 0.27 Å)"], "bonding": "shortest distance across 2.61 Å (Ta–S, the film's atom first); contacts within 1.17 times their covalent radii and 0.7 Å of both atoms' shortest: Ta–S 12.4 per nm² at 2.61–2.80 Å, Ta–Mg 17.4 per nm² at 2.86–3.35 Å", "structure": {"cell_A": [[3.663, 3.663, 0.0], [-7.326, 3.663, 0.0], [0.0, 0.0, 43.2]], "symbols": "Mg S Mg S Mg S Mg S Mg S Mg S Mg S Mg S Mg S Mg S Mg S Mg S Mg S Mg S Mg S Mg S Mg S Mg S Mg S Mg S Mg S Ga Ta C Ta Ga Ta C Ta Ga Ta C Ta Ga Ta C Ta Ga Ta C Ta Ga Ta C Ta Ga Ta C Ta Ga Ta C Ta Ga Ta C Ta Ga Ta C Ta", "substrate_atoms": 42, "positions_from_the_learned_potential_A": [[-3.67, 3.66, 6.97], [-1.83, 5.49, 6.79], [-1.83, 5.49, 9.4], [-3.66, 7.32, 9.48], [-3.66, 3.66, 12.04], [-1.83, 5.49, 12.04], [-1.83, 5.49, 14.63], [-0.0, 3.66, 14.63], [-3.66, 3.66, 17.22], [-1.83, 5.49, 17.22], [-1.84, 5.5, 19.75], [-3.68, 3.68, 19.9], [-3.56, 3.56, 22.37], [-1.89, 5.54, 22.5], [3.66, 3.66, 6.97], [-5.5, 5.49, 6.79], [-5.49, 5.49, 9.4], [-0.0, 3.66, 9.48], [0.0, 0.0, 12.04], [-5.49, 5.49, 12.04], [-5.49, 5.49, 14.63], [-3.66, 3.66, 14.63], [0.0, 0.0, 17.22], [1.83, 1.83, 17.22], [1.83, 1.84, 19.7], [0.0, 0.01, 19.88], [0.01, 0.01, 22.34], [1.85, 1.85, 22.83], [-0.0, 3.66, 6.97], [-1.83, 1.83, 6.79], [-1.83, 1.83, 9.4], [-3.66, 3.66, 9.48], [0.0, 3.66, 12.04], [-1.83, 1.83, 12.04], [-1.83, 1.83, 14.63], [-3.66, 7.33, 14.63], [0.0, 3.66, 17.22], [-1.83, 1.83, 17.22], [-1.83, 1.83, 19.75], [0.02, 3.64, 19.89], [-0.1, 3.77, 22.37], [-1.78, 1.78, 22.5], [-0.51, 3.88, 36.41], [-2.22, 4.37, 34.25], [-1.73, 2.67, 32.99], [-0.5, 3.9, 31.71], [-2.18, 4.41, 29.54], [-0.5, 3.89, 27.37], [-1.71, 2.7, 26.09], [-2.21, 4.43, 24.89], [-2.71, 6.08, 36.41], [2.91, 2.91, 34.25], [-3.92, 4.87, 32.99], [-2.7, 6.1, 31.71], [2.95, 2.95, 29.54], [-2.68, 6.09, 27.37], [-3.94, 4.82, 26.11], [2.86, 2.86, 25.0], [-3.44, 3.15, 36.41], [-5.15, 3.64, 34.25], [-0.99, 5.6, 32.99], [-3.43, 3.17, 31.71], [-5.11, 3.68, 29.54], [-3.44, 3.17, 27.37], [-0.96, 5.62, 26.09], [-5.21, 3.63, 24.72], [-1.24, 0.95, 36.41], [0.71, 5.11, 34.25], [1.2, 3.4, 32.99], [-1.23, 0.97, 31.71], [-2.91, 1.48, 29.54], [-1.24, 0.99, 27.37], [1.16, 3.39, 26.11], [-2.9, 1.46, 24.89], [-5.64, 5.35, 36.41], [-0.02, 2.18, 34.25], [0.47, 0.47, 32.99], [1.7, 1.7, 31.71], [0.02, 2.22, 29.54], [1.68, 1.69, 27.39], [0.47, 0.47, 26.12], [-0.03, 2.12, 24.72]], "relaxed_positions_A": [[-3.67, 3.66, 6.97], [-1.83, 5.49, 6.79], [-1.83, 5.49, 9.4], [-3.66, 7.32, 9.48], [-3.66, 3.66, 12.04], [-1.83, 5.49, 12.04], [-1.83, 5.49, 14.63], [0.0, 3.66, 14.63], [-3.66, 3.66, 17.22], [-1.83, 5.49, 17.22], [-1.87, 5.41, 19.83], [-3.76, 3.64, 19.81], [-3.63, 3.47, 22.49], [-1.98, 5.4, 22.32], [3.66, 3.66, 6.97], [-5.5, 5.49, 6.79], [-5.49, 5.49, 9.4], [-0.0, 3.66, 9.48], [0.0, 0.0, 12.04], [-5.49, 5.49, 12.04], [-5.49, 5.49, 14.63], [-3.66, 3.66, 14.63], [0.0, 0.0, 17.22], [1.83, 1.83, 17.22], [1.83, 1.83, 19.73], [-0.0, -0.01, 19.89], [0.14, 0.14, 22.49], [1.99, 1.98, 23.19], [-0.0, 3.66, 6.97], [-1.83, 1.83, 6.79], [-1.83, 1.83, 9.4], [-3.66, 3.66, 9.48], [0.0, 3.66, 12.04], [-1.83, 1.83, 12.04], [-1.83, 1.83, 14.63], [-3.66, 7.33, 14.63], [0.0, 3.66, 17.22], [-1.83, 1.83, 17.22], [-1.91, 1.79, 19.83], [-0.02, 3.56, 19.82], [-0.2, 3.69, 22.49], [-1.93, 1.68, 22.32], [-0.18, 4.2, 36.67], [-1.9, 4.69, 34.51], [-1.4, 2.99, 33.25], [-0.18, 4.22, 31.97], [-1.86, 4.73, 29.8], [-0.18, 4.23, 27.59], [-1.4, 3.02, 26.31], [-1.87, 4.74, 25.04], [-2.38, 6.4, 36.67], [3.23, 3.23, 34.51], [-3.6, 5.19, 33.25], [-2.37, 6.42, 31.97], [3.27, 3.27, 29.8], [-2.36, 6.41, 27.62], [-3.58, 5.16, 26.37], [3.19, 3.19, 25.22], [-3.12, 3.47, 36.67], [-4.83, 3.96, 34.51], [-0.67, 5.92, 33.25], [-3.11, 3.48, 31.97], [-4.79, 4.0, 29.8], [-3.1, 3.48, 27.59], [-0.64, 5.92, 26.31], [-4.86, 3.99, 25.14], [-0.92, 1.27, 36.67], [1.03, 5.42, 34.51], [1.53, 3.72, 33.25], [-0.91, 1.29, 31.97], [-2.59, 1.8, 29.8], [-0.92, 1.3, 27.62], [1.5, 3.73, 26.37], [-2.58, 1.78, 25.03], [-5.31, 5.67, 36.67], [0.3, 2.49, 34.51], [0.8, 0.79, 33.25], [2.02, 2.02, 31.97], [0.34, 2.53, 29.8], [2.03, 2.02, 27.67], [0.79, 0.79, 26.41], [0.33, 2.45, 25.14]], "largest_force_eV_per_A": 0.049}, "run_times": ["structure search with the learned potential PET-MAD and D3 (82 atoms): 145 s on 16 vCPUs (AMD EPYC).", "r²SCAN+rVV10 potentials and edges of a bulk crystal in our DFT code (2 atoms): 3 s on 16 vCPUs (AMD EPYC).", "HSE06 band edges of a bulk crystal in our DFT code (2 atoms): 4 s on 16 vCPUs (AMD EPYC).", "r²SCAN+rVV10 relaxation of a slab in our DFT code, 5 runs (40 to 82 atoms): 34 to 490 s each on 16 vCPUs (AMD EPYC, Intel Xeon).", "r²SCAN+rVV10 single point of a slab in our DFT code, 5 runs (40 to 82 atoms): 19 to 350 s each on 16 vCPUs (AMD EPYC, Intel Xeon)."]}